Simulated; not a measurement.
{"formula": "V4Mo", "space_group": "R-3m", "property": "Bader charges", "method": {"name": "r²SCAN, with Bader's analysis of the density", "program": "our DFT code", "known_error": "In our tests on over 100 crystals, our DFT code's and VASP's mean charges of an element differed by 0.01 e in the median, and by about 0.3 e at most, in perchlorates, where our DFT code's match a calculation with all the electrons."}, "notes": ["Sites are numbered by element in the order of the structure's list, and are given only where an element's atoms differ by 0.05 e or more.", "A Bader charge is not an oxidation state: in a salt it's usually smaller, and in an alloy it also counts how the atoms share the space.", "Our own script averages the atoms' charges, and gives any maximum of the density on a bond between two like atoms of a non-metal or metalloid to those atoms.", "Electrons between the atoms, as in an electride, count as an atom's unless the density has a maximum there."], "caution": "The crystal's structure or ground state is in some doubt; see the notes after the results.", "values": {"mean_charges_e": {"V": 0.29, "Mo": -1.15}, "charges_of_unlike_sites_e": {"V1": 0.25, "V2": 0.32}, "mean_basin_volumes_Å3": {"V": 12.3, "Mo": 19.4}}, "structure": {"cell": {"a": 4.247, "c": 13.147}, "sites": [["V", "6c", 0, 0, 0.1954], ["V", "6c", 0, 0, 0.4004], ["Mo", "3a", 0, 0, 0]], "relaxed_in": "r²SCAN", "starting_structure": "a guess, made by putting other elements into another crystal's structure, and relaxing or resizing it with learned potentials"}, "ground_state": {"method": "r²SCAN", "program": "our DFT code", "energy_above_hull_meV_per_atom": 6, "magnetic_order": "antiferromagnetic", "kind_of_order_is_decided_in_this_method": false}, "notes_on_the_results": {"notes": ["The remaining notes are on the crystal's structure and ground state.", "The magnetic order is undecided, since the lowest states are too close to rank with confidence. DFT often gives a metal weak moments that the real one lacks, so this one's may not be real."]}, "run_times": {"this_property": ["Our DFT code, r²SCAN single point with Bader charges (10 atoms, 800 k-points, spin-polarised): 36 s on 16 vCPUs (AMD EPYC)."]}}